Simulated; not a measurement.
{"material": "I-42d CuGaS₂(110) on P-3m1 CaMg₂As₂(0001)", "family": "junctions of semiconductors and insulators", "design": {"substrate": "CaMg2As2", "film": "CuGaS2", "fit": 1}, "method": "One abrupt interface between two stoichiometric slabs in vacuum, at 0 K, with the film strained to the substrate. Indices are on the axes of each space group's standard setting. Each crystal was relaxed beforehand in r²SCAN+rVV10 in VASP. The learned potential PET-MAD ranked its faces and endings, and with D3 chose the arrangement, and but for magnetic metals and some other magnets set the film's thinning and inner displacements and each slab's far face, which DFT holds as they are. r²SCAN+rVV10 in our DFT code (PAW, 480 eV, dipole correction) relaxed up to 6 Å on each side of the interface, and the same atoms of each slab alone, for up to three pairs of endings. The values are those of the pair with the highest work of separation less the cost of its two cuts, which is the potential's less what the bare slabs gain in DFT. Band edges are those of the unstrained bulk crystals in HSE06, plus any spin–orbit shift from r²SCAN in VASP, lined up by the atoms' potentials in each slab's middle, and followed to the interface along any field there.", "check_against_measurements": {"summary": "The valence offsets were compared with published measurements on 103 pairs, whatever face was measured, and the conduction offsets on 40, many of them derived from measured gaps. They were 0.91 and 0.93 eV off (root mean square). Half of the valence offsets were within 0.38 eV, but 19 missed by over 1 eV, and the worst by 3.9 eV. Sorted afterwards, those with a face that is said to be made neutral by a partly filled plane, or with a warning of a field, did no better than predicting no change, and those with a gap of over 6 eV were about 1.2 eV off. The work and the dipole are unchecked. About a fifth of the library was added after this comparison: most of its magnets, ordered alloys and semimetals, every crystal of over 24 atoms, and those with Pr, Nd or a noble gas.", "properties": {"valence offset": {"bar": "missed, with a mean error in a change of 0.92 eV, against a bar of 0.35 and 1.76 for predicting no change", "least_change_taken_as_resolved": "0.95 eV"}, "conduction offset": {"bar": "missed, with a mean error in a change of 0.70 eV, against a bar of 0.35 and 1.42 for predicting no change", "least_change_taken_as_resolved": "0.95 eV"}}}, "known_limit": "Our DFT code often warns that a k-mesh, which is shifted off Γ, lacks the crystal's symmetry. For 107 bulk crystals with that warning, the HSE06 gaps were within 0.1 eV of VASP's. Its effect on the slabs is untested.", "warnings": ["Nothing tests how far the two crystals would react in time, or whether this interface could be grown. Other faces, endings or oxygen contents can give very different values."], "substrate": {"formula": "CaMg2As2", "space_group": "P-3m1", "lattice_lengths_A": [4.335, 4.335, 7.099], "face": "(0001)", "cells_in_the_ending": 1, "outer_planes_before_relaxing": "Mg, As at 0.8 Å, Ca at 2.6 Å", "on_the_relaxed_bare_face": "each element's outermost atom lies at a depth of 0.0 Å for Mg, 0.6 Å for As and 2.5 Å for Ca", "hse06_gap_eV": 1.84, "r2scan_rvv10_gap_without_spin_orbit_coupling_eV": 1.64, "spin_orbit_coupling_included": true, "bare_ionisation_energy_eV": 3.96, "bare_electron_affinity_eV": 2.12}, "film": {"formula": "CuGaS2", "space_group": "I-42d", "lattice_lengths_A": [5.306, 5.306, 10.462], "face": "(110)", "cells_in_the_ending": 1, "outer_planes_before_relaxing": "CuGaS₂, CuGaS₂ at 1.9 Å", "on_the_relaxed_bare_face": "each element's outermost atom lies at a depth of 0.0 Å for S, 0.8 Å for Ga and 0.9 Å for Cu", "note": "The lattice lengths are the unstrained crystal's, and the bare levels the strained film's.", "hse06_gap_eV": 2.18, "r2scan_rvv10_gap_without_spin_orbit_coupling_eV": 1.28, "spin_orbit_coupling_included": true, "bare_ionisation_energy_eV": 6.01, "bare_electron_affinity_eV": 3.83}, "fit": "3 cells of CuGaS₂(110) on 7 of CaMg₂As₂(0001), with [1-10] along [1-100], in 113.9 Å² and 249 atoms; the film is strained by +0.1% and −3.3% in the plane and +1.8% along its normal", "values": {"valence_offset_eV": -0.23, "conduction_offset_eV": 0.11, "work_of_separation_J_per_m2": 0.85, "shortest_distance_across_A": 2.37, "interface_dipole_eV": 1.82, "alignment": "between types I and II, as the two conduction edges are nearly level"}, "standard_errors": {}, "definitions": {"valence_offset_eV": "The film's valence edge less the substrate's.", "conduction_offset_eV": "The film's conduction edge less the substrate's.", "work_of_separation_J_per_m2": "The energy to part the interface into two relaxed slabs, with the film still strained.", "shortest_distance_across_A": "The shortest distance between an atom of the substrate and one of the film.", "interface_dipole_eV": "How far joining raises the film's levels against the substrate's, from where a common vacuum level puts them."}, "search": ["the learned potential PET-MAD, with D3's dispersion, relaxed 32 placings, and has a work of separation of 0.92 J/m² for this one", "CaMg₂As₂ ends, before relaxing and in one cell of its face, in Mg, As at 0.8 Å, Ca at 2.6 Å", "CuGaS₂ ends, before relaxing and in one cell of its face, in CuGaS₂, CuGaS₂ at 1.9 Å"], "other_endings": [], "bonding": "shortest distance across 2.37 Å (S–Mg, the film's atom first); contacts within 1.17 times their covalent radii and 0.7 Å of both atoms' shortest: S–Mg 6.1 per nm² at 2.37–2.67 Å, Cu–As 1.8 per nm² at 2.45–2.54 Å, Ga–As 2.6 per nm² at 2.48–2.62 Å, Cu–Mg 5.3 per nm² at 2.76–3.04 Å, Ga–Mg 0.9 per nm² at 2.92 Å", "structure": {"cell_A": [[0.0, 7.509, 0.0], [-15.174, -3.755, 0.0], [0.0, 0.0, 56.0]], "symbols": "Mg As Ca As Mg Mg As Ca As Mg Mg As Ca As Mg Mg As Ca As Mg Mg As Ca As Mg Mg As Ca As Mg Mg As Ca As Mg Mg As Ca As Mg Mg As Ca As Mg Mg As Ca As Mg Mg As Ca As Mg Mg As Ca As Mg Mg As Ca As Mg Mg As Ca As Mg Mg As Ca As Mg Mg As Ca As Mg Mg As Ca As Mg Mg As Ca As Mg Mg As Ca As Mg Mg As Ca As Mg Mg As Ca As Mg S Cu Ga S S Cu Ga S S Cu Ga S S Cu Ga S S Cu Ga S S Cu Ga S S Cu Ga S S Cu Ga S S Cu Ga S S Cu Ga S S Cu Ga S S Cu Ga S S Cu Ga S S Cu Ga S S Cu Ga S S Cu Ga S S Cu Ga S S Cu Ga S S Cu Ga S S Cu Ga S S Cu Ga S S Cu Ga S S Cu Ga S S Cu Ga S S Cu Ga S S Cu Ga S S Cu Ga S S Cu Ga S S Cu Ga S S Cu Ga S S Cu Ga S S Cu Ga S S Cu Ga S S Cu Ga S S Cu Ga S S Cu Ga S", "substrate_atoms": 105, "positions_from_the_learned_potential_A": [[-10.84, 1.26, 6.71], [-13.01, 2.51, 7.33], [-13.0, 0.0, 9.16], [-10.84, 1.25, 10.91], [-13.01, 2.5, 11.73], [-10.84, 1.25, 13.63], [-13.01, 2.5, 14.45], [-13.01, -0.0, 16.23], [-10.84, 1.25, 18.01], [-13.01, 2.5, 18.83], [-10.84, 1.25, 20.73], [-13.01, 2.5, 21.53], [-12.97, 0.03, 23.26], [-10.96, 1.29, 25.33], [-13.19, 2.74, 25.91], [-6.51, 1.26, 6.71], [-8.67, 2.51, 7.33], [-8.67, 0.0, 9.16], [-6.5, 1.25, 10.91], [-8.67, 2.5, 11.73], [-6.5, 1.25, 13.63], [-8.67, 2.5, 14.45], [-8.67, -0.0, 16.23], [-6.5, 1.25, 18.01], [-8.67, 2.5, 18.83], [-6.5, 1.25, 20.73], [-8.67, 2.48, 21.54], [-8.63, -0.01, 23.24], [-6.42, 1.23, 25.31], [-8.57, 2.66, 25.76], [-8.67, 5.01, 6.71], [-10.84, -1.25, 7.33], [-10.84, 3.76, 9.16], [-8.67, 5.01, 10.91], [-10.84, -1.25, 11.73], [-8.67, 5.01, 13.63], [-10.84, -1.25, 14.45], [-10.84, 3.75, 16.23], [-8.67, 5.01, 18.01], [-10.84, -1.25, 18.83], [-8.67, 5.01, 20.73], [-10.83, -1.23, 21.51], [-10.85, 3.77, 23.23], [-8.67, 4.98, 24.65], [-10.71, -1.39, 25.79], [-2.17, 1.26, 6.71], [-4.34, 2.51, 7.33], [-4.33, 0.0, 9.16], [-2.17, 1.25, 10.91], [-4.34, 2.5, 11.73], [-2.17, 1.25, 13.63], [-4.34, 2.5, 14.45], [-4.34, -0.0, 16.23], [-2.17, 1.25, 18.01], [-4.34, 2.5, 18.83], [-2.17, 1.25, 20.73], [-4.32, 2.48, 21.61], [-4.47, -0.07, 23.38], [-1.82, 1.2, 25.51], [-4.11, 2.47, 25.88], [-4.34, 5.01, 6.71], [-6.5, -1.25, 7.33], [-6.5, 3.76, 9.16], [-4.34, 5.01, 10.91], [-6.5, -1.25, 11.73], [-4.34, 5.01, 13.63], [-6.5, -1.25, 14.45], [-6.5, 3.75, 16.23], [-4.34, 5.01, 18.01], [-6.5, -1.25, 18.83], [-4.34, 5.01, 20.73], [-6.49, -1.25, 21.52], [-6.49, 3.73, 23.28], [-4.65, 5.0, 25.22], [-7.13, -1.11, 26.1], [-13.01, -2.5, 6.71], [-0.0, 2.51, 7.33], [-15.17, -3.75, 9.16], [-13.01, -2.5, 10.91], [0.0, 2.5, 11.73], [-13.01, -2.5, 13.63], [0.0, 2.5, 14.45], [0.0, 0.0, 16.23], [-13.01, -2.5, 18.01], [0.0, 2.5, 18.83], [-13.01, -2.5, 20.73], [-0.02, 2.51, 21.55], [-15.15, -3.72, 23.32], [-12.87, -2.46, 24.8], [-14.79, -1.07, 25.69], [-0.0, 5.01, 6.71], [-2.17, 6.26, 7.33], [-2.16, 3.76, 9.16], [-15.17, 1.25, 10.91], [-2.17, 6.26, 11.73], [0.0, 5.01, 13.63], [-2.17, 6.26, 14.45], [-2.17, 3.75, 16.23], [0.0, 5.01, 18.01], [-2.17, 6.26, 18.83], [0.0, 5.01, 20.73], [-2.19, 6.27, 21.6], [-2.13, 3.78, 23.32], [-0.15, 5.09, 24.99], [-2.39, 6.16, 26.08], [-11.65, -2.71, 48.95], [-12.64, -0.76, 48.41], [-2.45, 2.81, 48.44], [-1.58, 1.03, 49.29], [-14.33, -0.84, 46.98], [-0.61, 1.11, 47.23], [-5.39, 1.12, 47.03], [-14.3, 3.03, 47.01], [-1.64, 1.07, 45.14], [-2.9, 2.96, 45.11], [-13.04, -0.82, 45.11], [-11.73, -2.67, 45.12], [-14.28, 2.96, 43.21], [-0.39, 4.83, 43.21], [-0.39, 1.08, 43.21], [-14.28, -0.79, 43.21], [-11.75, -2.67, 41.3], [-13.04, -0.8, 41.3], [-2.92, 2.96, 41.3], [-1.64, 1.08, 41.31], [-14.28, -0.8, 39.39], [-0.39, 1.08, 39.39], [-0.39, 4.84, 39.4], [-14.28, 2.96, 39.4], [-1.64, 1.08, 37.49], [-2.92, 2.96, 37.49], [-13.03, -0.8, 37.49], [-11.75, -2.67, 37.49], [-14.28, 2.96, 35.58], [-0.39, 4.83, 35.58], [-0.39, 1.08, 35.58], [-14.28, -0.79, 35.58], [-11.75, -2.67, 33.67], [-2.92, 6.71, 33.67], [-2.92, 2.96, 33.67], [-1.64, 1.08, 33.67], [-14.28, -0.76, 31.79], [-0.35, 1.11, 31.79], [-0.41, 4.85, 31.74], [-14.29, 2.96, 31.8], [-1.66, 1.11, 29.94], [-2.84, 3.02, 30.06], [-2.89, 6.74, 30.01], [-11.84, -2.68, 29.94], [-14.33, 3.11, 28.04], [-0.13, 4.94, 27.44], [-0.69, 1.02, 27.85], [-14.51, -0.82, 28.11], [-6.59, 1.04, 48.95], [-7.58, 3.0, 48.41], [-12.57, 2.81, 48.44], [-11.69, 1.03, 49.29], [-9.27, 2.92, 46.98], [-10.73, 1.11, 47.23], [-0.33, 4.87, 47.03], [-9.24, -0.73, 47.01], [-11.75, 1.07, 45.14], [-13.02, 2.96, 45.11], [-7.98, 2.94, 45.11], [-6.67, 1.08, 45.12], [-9.22, -0.8, 43.21], [-10.51, 4.83, 43.21], [-10.5, 1.08, 43.21], [-9.22, 2.96, 43.21], [-6.7, 1.08, 41.3], [-7.98, 2.96, 41.3], [-13.03, 2.96, 41.3], [-11.75, 1.08, 41.31], [-9.22, 2.96, 39.39], [-10.51, 1.08, 39.39], [-10.5, 4.84, 39.4], [-9.22, -0.79, 39.4], [-11.75, 1.08, 37.49], [-13.04, 2.96, 37.49], [-7.97, 2.96, 37.49], [-6.7, 1.08, 37.49], [-9.22, -0.8, 35.58], [-10.51, 4.83, 35.58], [-10.5, 1.08, 35.58], [-9.22, 2.96, 35.58], [-6.7, 1.08, 33.67], [-13.04, -0.8, 33.67], [-13.03, 2.96, 33.67], [-11.75, 1.08, 33.67], [-9.19, 2.96, 31.74], [-10.54, 1.12, 31.68], [-10.49, 4.84, 31.78], [-9.25, -0.77, 31.77], [-11.78, 1.08, 29.73], [-13.09, 2.92, 29.9], [-13.08, -0.78, 29.87], [-6.71, 1.01, 29.8], [-9.15, -0.72, 27.83], [-10.18, -2.52, 28.52], [-10.53, 1.11, 27.77], [-9.25, 3.01, 28.09], [-1.54, 4.8, 48.95], [-2.52, 6.75, 48.41], [-7.51, -0.95, 48.44], [-6.63, 4.78, 49.29], [-4.21, -0.84, 46.98], [-5.67, 4.86, 47.23], [-10.45, 4.87, 47.03], [-4.18, 3.03, 47.01], [-6.7, 4.82, 45.14], [-7.96, -0.79, 45.11], [-2.92, 6.69, 45.11], [-1.61, 4.84, 45.12], [-4.17, 2.96, 43.21], [-5.45, 1.08, 43.21], [-5.44, 4.84, 43.21], [-4.17, -0.79, 43.21], [-1.64, 4.84, 41.3], [-2.92, 6.71, 41.3], [-7.97, -0.8, 41.3], [-6.7, 4.84, 41.31], [-4.17, -0.8, 39.39], [-5.45, 4.83, 39.39], [-5.44, 1.08, 39.4], [-4.17, 2.96, 39.4], [-6.7, 4.84, 37.49], [-7.98, -0.8, 37.49], [-2.92, 6.71, 37.49], [-1.64, 4.84, 37.49], [-4.17, 2.96, 35.58], [-5.45, 1.08, 35.58], [-5.44, 4.84, 35.58], [-4.17, -0.79, 35.58], [-1.64, 4.84, 33.67], [-7.98, 2.96, 33.67], [-7.97, -0.8, 33.67], [-6.7, 4.84, 33.67], [-4.22, -0.82, 31.83], [-5.54, 4.84, 31.66], [-5.47, 1.07, 31.73], [-4.23, 2.98, 31.83], [-6.63, 4.88, 29.64], [-8.05, -0.86, 29.85], [-7.84, 2.98, 29.88], [-1.61, 4.88, 29.82], [-4.15, 2.82, 28.23], [-5.59, 1.02, 27.7], [-5.06, 4.77, 27.77], [-4.01, -0.73, 28.05]], "relaxed_positions_A": [[-10.84, 1.26, 6.71], [-13.01, 2.51, 7.33], [-13.0, 0.0, 9.16], [-10.84, 1.25, 10.91], [-13.01, 2.5, 11.73], [-10.84, 1.25, 13.63], [-13.01, 2.5, 14.45], [-13.01, 0.0, 16.23], [-10.84, 1.25, 18.01], [-13.01, 2.5, 18.83], [-10.84, 1.25, 20.73], [-13.01, 2.49, 21.53], [-12.97, 0.03, 23.28], [-10.96, 1.29, 25.35], [-13.2, 2.74, 25.93], [-6.51, 1.26, 6.71], [-8.67, 2.51, 7.33], [-8.67, 0.0, 9.16], [-6.5, 1.25, 10.91], [-8.67, 2.5, 11.73], [-6.5, 1.25, 13.63], [-8.67, 2.5, 14.45], [-8.67, 0.0, 16.23], [-6.5, 1.25, 18.01], [-8.67, 2.5, 18.83], [-6.5, 1.25, 20.73], [-8.67, 2.48, 21.54], [-8.63, -0.01, 23.27], [-6.42, 1.24, 25.3], [-8.56, 2.67, 25.81], [-8.67, 5.01, 6.71], [-10.84, -1.25, 7.33], [-10.84, 3.76, 9.16], [-8.67, 5.01, 10.91], [-10.84, -1.25, 11.73], [-8.67, 5.01, 13.63], [-10.84, -1.25, 14.45], [-10.84, 3.75, 16.23], [-8.67, 5.01, 18.01], [-10.84, -1.25, 18.83], [-8.67, 5.01, 20.73], [-10.83, -1.23, 21.5], [-10.85, 3.77, 23.25], [-8.67, 4.99, 24.68], [-10.71, -1.41, 25.83], [-2.17, 1.26, 6.71], [-4.34, 2.51, 7.33], [-4.33, 0.0, 9.16], [-2.17, 1.25, 10.91], [-4.34, 2.5, 11.73], [-2.17, 1.25, 13.63], [-4.34, 2.5, 14.45], [-4.34, 0.0, 16.23], [-2.17, 1.25, 18.01], [-4.34, 2.5, 18.83], [-2.17, 1.25, 20.73], [-4.32, 2.49, 21.6], [-4.47, -0.08, 23.38], [-1.82, 1.2, 25.52], [-4.11, 2.47, 25.89], [-4.34, 5.01, 6.71], [-6.5, -1.25, 7.33], [-6.5, 3.76, 9.16], [-4.34, 5.01, 10.91], [-6.5, -1.25, 11.73], [-4.34, 5.01, 13.63], [-6.5, -1.25, 14.45], [-6.5, 3.75, 16.23], [-4.34, 5.01, 18.01], [-6.5, -1.25, 18.83], [-4.34, 5.01, 20.73], [-6.49, -1.25, 21.52], [-6.5, 3.73, 23.31], [-4.62, 5.0, 25.2], [-7.11, -1.12, 26.14], [-13.01, -2.5, 6.71], [-0.0, 2.51, 7.33], [-15.17, -3.75, 9.16], [-13.01, -2.5, 10.91], [0.0, 2.5, 11.73], [-13.01, -2.5, 13.63], [0.0, 2.5, 14.45], [0.0, 0.0, 16.23], [-13.01, -2.5, 18.01], [0.0, 2.5, 18.83], [-13.01, -2.5, 20.73], [-0.02, 2.51, 21.54], [-15.15, -3.72, 23.33], [-12.87, -2.46, 24.81], [-14.79, -1.08, 25.72], [-0.0, 5.01, 6.71], [-2.17, 6.26, 7.33], [-2.16, 3.76, 9.16], [-15.17, 1.25, 10.91], [-2.17, 6.26, 11.73], [0.0, 5.01, 13.63], [-2.17, 6.26, 14.45], [-2.17, 3.75, 16.23], [0.0, 5.01, 18.01], [-2.17, 6.26, 18.83], [0.0, 5.01, 20.73], [-2.19, 6.27, 21.59], [-2.13, 3.77, 23.33], [-0.15, 5.08, 24.99], [-2.37, 6.17, 26.12], [-11.66, -2.7, 48.97], [-12.65, -0.75, 48.44], [-2.46, 2.82, 48.46], [-1.59, 1.04, 49.31], [-14.34, -0.83, 47.01], [-0.62, 1.12, 47.25], [-5.4, 1.12, 47.06], [-14.31, 3.04, 47.03], [-1.65, 1.08, 45.16], [-2.91, 2.97, 45.13], [-13.05, -0.81, 45.14], [-11.74, -2.66, 45.14], [-14.29, 2.97, 43.23], [-0.4, 4.84, 43.23], [-0.4, 1.09, 43.23], [-14.29, -0.78, 43.23], [-11.76, -2.66, 41.32], [-13.05, -0.79, 41.32], [-2.93, 2.97, 41.33], [-1.65, 1.09, 41.33], [-14.29, -0.79, 39.42], [-0.4, 1.09, 39.42], [-0.4, 4.85, 39.42], [-14.29, 2.97, 39.42], [-1.65, 1.09, 37.51], [-2.93, 2.97, 37.51], [-13.04, -0.79, 37.51], [-11.76, -2.67, 37.51], [-14.29, 2.97, 35.6], [-0.4, 4.84, 35.6], [-0.4, 1.09, 35.6], [-14.29, -0.78, 35.6], [-11.76, -2.66, 33.69], [-2.93, 6.72, 33.69], [-2.93, 2.97, 33.69], [-1.65, 1.09, 33.69], [-14.29, -0.76, 31.81], [-0.36, 1.11, 31.81], [-0.43, 4.85, 31.76], [-14.3, 2.97, 31.82], [-1.65, 1.1, 29.95], [-2.85, 3.01, 30.07], [-2.89, 6.74, 30.03], [-11.83, -2.68, 29.95], [-14.33, 3.09, 28.07], [-0.13, 4.93, 27.43], [-0.68, 1.02, 27.87], [-14.51, -0.81, 28.13], [-6.61, 1.05, 48.97], [-7.59, 3.01, 48.44], [-12.58, 2.82, 48.46], [-11.7, 1.04, 49.31], [-9.28, 2.93, 47.01], [-10.74, 1.12, 47.25], [-0.35, 4.88, 47.06], [-9.25, -0.72, 47.03], [-11.77, 1.08, 45.16], [-13.03, 2.97, 45.13], [-7.99, 2.95, 45.14], [-6.68, 1.09, 45.14], [-9.24, -0.79, 43.23], [-10.52, 4.84, 43.23], [-10.51, 1.09, 43.23], [-9.23, 2.97, 43.23], [-6.71, 1.09, 41.32], [-7.99, 2.97, 41.32], [-13.04, 2.97, 41.33], [-11.76, 1.09, 41.33], [-9.24, 2.97, 39.42], [-10.52, 1.09, 39.42], [-10.51, 4.85, 39.42], [-9.23, -0.78, 39.42], [-11.76, 1.09, 37.51], [-13.05, 2.97, 37.51], [-7.99, 2.97, 37.51], [-6.71, 1.09, 37.51], [-9.24, -0.79, 35.6], [-10.52, 4.84, 35.6], [-10.51, 1.09, 35.6], [-9.23, 2.97, 35.6], [-6.71, 1.09, 33.69], [-13.05, -0.79, 33.69], [-13.04, 2.97, 33.69], [-11.76, 1.09, 33.69], [-9.19, 2.96, 31.76], [-10.54, 1.12, 31.71], [-10.49, 4.83, 31.81], [-9.25, -0.78, 31.78], [-11.78, 1.09, 29.75], [-13.08, 2.93, 29.93], [-13.08, -0.78, 29.9], [-6.72, 1.02, 29.81], [-9.13, -0.7, 27.84], [-10.15, -2.47, 28.55], [-10.53, 1.12, 27.79], [-9.27, 3.03, 28.11], [-1.55, 4.8, 48.97], [-2.53, 6.76, 48.44], [-7.52, -0.94, 48.46], [-6.65, 4.79, 49.31], [-4.22, -0.83, 47.01], [-5.68, 4.87, 47.25], [-10.46, 4.88, 47.06], [-4.19, 3.04, 47.03], [-6.71, 4.83, 45.16], [-7.97, -0.78, 45.13], [-2.93, 6.7, 45.14], [-1.62, 4.85, 45.14], [-4.18, 2.97, 43.23], [-5.46, 1.09, 43.23], [-5.46, 4.85, 43.23], [-4.18, -0.78, 43.23], [-1.65, 4.85, 41.32], [-2.93, 6.72, 41.32], [-7.99, -0.79, 41.33], [-6.71, 4.84, 41.33], [-4.18, -0.79, 39.42], [-5.46, 4.84, 39.42], [-5.46, 1.09, 39.42], [-4.18, 2.97, 39.42], [-6.71, 4.85, 37.51], [-7.99, -0.79, 37.51], [-2.93, 6.72, 37.51], [-1.65, 4.84, 37.51], [-4.18, 2.97, 35.6], [-5.46, 1.09, 35.6], [-5.46, 4.85, 35.6], [-4.18, -0.78, 35.6], [-1.65, 4.85, 33.69], [-7.99, 2.97, 33.69], [-7.99, -0.79, 33.69], [-6.71, 4.84, 33.69], [-4.23, -0.81, 31.85], [-5.53, 4.85, 31.68], [-5.48, 1.07, 31.76], [-4.24, 2.98, 31.84], [-6.63, 4.89, 29.66], [-8.05, -0.86, 29.88], [-7.84, 2.99, 29.9], [-1.62, 4.88, 29.83], [-4.16, 2.8, 28.24], [-5.61, 1.03, 27.7], [-5.05, 4.76, 27.78], [-4.03, -0.72, 28.06]], "largest_force_eV_per_A": 0.03}, "run_times": ["structure search with the learned potential PET-MAD and D3 (249 atoms): 392 s on 16 vCPUs (AMD EPYC).", "r²SCAN+rVV10 potentials and edges of a bulk crystal in our DFT code, 2 runs (5 to 8 atoms): 7 to 8 s each on 16 vCPUs (AMD EPYC).", "HSE06 band edges of a bulk crystal in our DFT code, 2 runs (5 to 8 atoms): 8 to 11 s each on 16 vCPUs (AMD EPYC).", "r²SCAN+rVV10 relaxation of a slab in our DFT code, 3 runs (105 to 249 atoms): 85 to 1,095 s each on 16 vCPUs (AMD EPYC).", "r²SCAN+rVV10 single point of a slab in our DFT code (249 atoms): 1,088 s on 60 vCPUs (Intel Xeon).", "r²SCAN+rVV10 single point of a slab in our DFT code, 2 runs (105 to 144 atoms): 100 to 127 s each on 16 vCPUs (AMD EPYC)."]}